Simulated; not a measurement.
{"formula": "La10Tc2Br15", "space_group": "P-1", "property": "Bader charges", "method": {"name": "r²SCAN+rVV10, with Bader's analysis of the density", "program": "our DFT code", "known_error": "In our tests on over 100 crystals, our DFT code's and VASP's mean charges of an element differed by 0.01 e in the median, and by about 0.3 e at most, in perchlorates, where our DFT code's match a calculation with all the electrons."}, "notes": ["Sites are numbered by element in the order of the structure's list, and are given only where an element's atoms differ by 0.05 e or more.", "A Bader charge is not an oxidation state: in a salt it's usually smaller, and in an alloy it also counts how the atoms share the space.", "Our own script averages the atoms' charges, and gives any maximum of the density on a bond between two like atoms of a non-metal or metalloid to those atoms.", "The remaining notes are on the crystal's structure and ground state.", "r²SCAN+rVV10 can choose the wrong magnetic order, or give one to a crystal that really has none."], "caution": "The crystal's structure or ground state is in some doubt; see the notes after the results.", "values": {"mean_charges_e": {"La": 1.52, "Tc": -2.01, "Br": -0.74}, "charges_of_unlike_sites_e": {"La1": 1.73, "La2": 1.52, "La3": 1.39, "La4": 1.57, "La5": 1.38, "Br1": -0.79, "Br2": -0.76, "Br3": -0.74, "Br4": -0.73, "Br5": -0.75, "Br6": -0.74, "Br7": -0.73, "Br8": -0.73}, "mean_basin_volumes_Å3": {"La": 24.3, "Tc": 33.4, "Br": 41.2}}, "structure": {"cell": {"a": 9.394, "b": 10.622, "c": 11.232, "alpha": 89.79, "beta": 67.72, "gamma": 68.08}, "sites": [["La", "2i", 0.1748, 0.4424, 0.2838], ["La", "2i", 0.2532, 0.095, 0.0533], ["La", "2i", 0.3326, 0.7422, 0.8124], ["La", "2i", 0.4134, 0.043, 0.3291], ["La", "2i", 0.4803, 0.6997, 0.0904], ["Tc", "2i", 0.482, 0.1996, 0.1176], ["Br", "1a", 0, 0, 0], ["Br", "2i", 0.0728, 0.6434, 0.768], ["Br", "2i", 0.1146, 0.2954, 0.516], ["Br", "2i", 0.1662, 0.945, 0.2906], ["Br", "2i", 0.2239, 0.5964, 0.0517], ["Br", "2i", 0.2859, 0.2382, 0.8114], ["Br", "2i", 0.3544, 0.8929, 0.5793], ["Br", "2i", 0.4024, 0.5476, 0.3419]], "relaxed_in": "r²SCAN+rVV10", "starting_structure": "a guess, made by putting other elements into another crystal's structure, and relaxing or resizing it with learned potentials"}, "ground_state": {"method": "r²SCAN+rVV10", "program": "our DFT code", "energy_above_hull_meV_per_atom": 0, "magnetic_order": "ferromagnetic", "kind_of_order_is_decided_in_this_method": false}, "notes_on_the_results": {"notes": ["The basins leave out 2% of the cell, where the density is under 0.001 electrons per bohr³.", "The remaining notes are on the crystal's structure and ground state.", "The magnetic order is undecided, since a rougher run with opposed spins, which are slight within the atomic spheres, ended near or below parallel spins and wasn't followed up.", "In r²SCAN+rVV10, a gap as narrow as this crystal's is often half the real one, or less."]}, "run_times": {"this_property": ["Our DFT code, r²SCAN+rVV10 single point with Bader charges (27 atoms, 48 k-points, spin-polarised): 5.5 min on 16 vCPUs (Intel Xeon)."]}}